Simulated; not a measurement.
{"formula": "HfCuSi", "space_group": "I4/mmm", "property": "plasma frequency and Fermi velocity", "method": {"name": "r²SCAN", "program": "The DFT code and BoltzTraP2 26.3.1", "known_error": "In our tests on 28 metals, its plasma frequencies missed the measured ones by 13% in the median and were mostly too high, most of all in the magnets Fe and FeSn, at 1.7 and 2.6 times the measured."}, "notes": ["BoltzTraP2 interpolated the bands from 212 irreducible k-points. The sums over the Fermi surface are at 300 K, without spin–orbit coupling. The plasma frequency is Drude's, unscreened. All electrons are taken to have one mean free path λ, which isn't calculated. Correlations that make electrons heavier are left out."], "values": {"plasma_frequency_eV": 4.4, "rms_fermi_velocity_1e5_m_per_s": 6.33, "resistivity_times_mean_free_path_1e-16_ohm_m2": 16.6, "lowest_plasma_frequency_eV": 4.17, "highest_plasma_frequency_eV": 4.51, "resistivity_times_mean_free_path_along_best_axis_1e-16_ohm_m2": 15.7, "resistivity_times_mean_free_path_along_worst_axis_1e-16_ohm_m2": 18.6}, "structure": {"cell": {"a": 3.706, "c": 13.211}, "sites": [["Hf", "4e", 0, 0, 0.1719], ["Cu", "4c", 0, 0.5, 0], ["Si", "4e", 0, 0, 0.3781]], "relaxed_in": "r²SCAN", "starting_structure": "a guess, made by putting other elements into another crystal's structure, and relaxing or resizing it with learned potentials"}, "ground_state": {"method": "r²SCAN", "program": "dft", "energy_above_hull_meV_per_atom": 0, "magnetic_order": "none"}, "notes_on_the_results": {"notes": ["The plasma frequency is 4.51 eV in the ab plane and 4.17 along c, with a root mean square of 4.40. On their own k-mesh, these sums have 0.28 states per eV and atom at the Fermi level.", "The resistivity times λ is 15.7 × 10⁻¹⁶ Ω m² in the ab plane and 18.6 along c, with a harmonic mean of 16.6."]}, "run_times": {"this_property": ["r²SCAN single point with band energies, 3 runs (6 atoms, 512 k-points): from 12 s (bands at 87 k-points) to 29 s (bands at 320 k-points) on 4 vCPUs (Intel Xeon), summing to 61 s.", "BoltzTraP2, band interpolation and Boltzmann transport, 2 runs (6 atoms, 3 bands): 12 s (87 irreducible k-points) and 12 s (212 irreducible k-points) on 4 vCPUs (AMD EPYC).", "Together these used 5.7 vCPU-minutes."]}}